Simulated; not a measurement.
{"formula": "Gd4Zr3O12", "space_group": "P-1", "property": "pair of antisites", "of": {"defect": "Gd and Zr on each other's sites", "charge": 0}, "method": {"name": "r²SCAN supercell, relaxed in a fixed cell", "program": "dft", "known_error": "It wasn't checked against measurement; in our tests larger cells changed it by up to 0.52 eV, and may change it by more where the two atoms aren't neighbours or leave their sites."}, "notes": ["Two nearby atoms of unlike elements, from among Gd and Zr, were exchanged in an antiferromagnetic supercell of 114 atoms that repeats every 9.8 Å, and all atoms were relaxed in the fixed cell.", "Only the neutral defect was calculated, though in a crystal with a gap a charged one may cost less.", "An element's sites are numbered in the order in which the structure lists them.", "The remaining notes are on the crystal's structure and ground state.", "The gap in r²SCAN is typically 20 to 30% too narrow, by our tests.", "r²SCAN can choose the wrong magnetic order, or give one to a crystal that really has none."], "caution": "The crystal's structure or ground state is in some doubt; see the notes after the results.", "structure": {"cell": {"a": 6.37, "b": 6.435, "c": 6.637, "alpha": 99.89, "beta": 98.14, "gamma": 99.84}, "sites": [["Gd", "2i", 0.3005, 0.1345, 0.6091], ["Gd", "2i", 0.3849, 0.6997, 0.8665], ["Zr", "1a", 0, 0, 0], ["Zr", "2i", 0.1525, 0.601, 0.3321], ["O", "2i", 0.0153, 0.6805, 0.8766], ["O", "2i", 0.0785, 0.9069, 0.2991], ["O", "2i", 0.1688, 0.4316, 0.5743], ["O", "2i", 0.312, 0.0637, 0.9406], ["O", "2i", 0.4077, 0.8094, 0.5629], ["O", "2i", 0.4126, 0.5841, 0.1814]], "relaxed_in": "r²SCAN", "starting_structure": "a guess, made by putting other elements into another crystal's structure, and relaxing or resizing it with learned potentials"}, "values": {"energy_to_exchange_two_nearby_atoms_eV": 0.38}, "ground_state": {"method": "r²SCAN", "program": "dft", "energy_above_hull_meV_per_atom": 0, "magnetic_order": "antiferromagnetic", "kind_of_order_is_decided_in_this_method": false}, "notes_on_the_results": {"notes": ["The cheapest pair is Gd2–Zr2 (4.04 Å), whose exchange takes 0.38 eV.", "The mean distance to the atoms that were nearest to each site goes from 2.36 to 2.20 Å with Zr on Gd2's site (7 O, which end at 2.11 to 2.36 Å) and from 2.13 to 2.31 Å with Gd on Zr2's site (6 O). The only distance that shortens by 0.4 Å or more, to under 3.6 Å, is O–Zr, from 3.18 to 2.67 Å.", "The exchanged atoms' moments: Gd −6.8 μB, against −6.8 on its own site. Each is counted in a sphere whose size follows the atom's shortest bond, so part of a change can come from that. The crystal's gap in r²SCAN is 4.46 eV, and the swap leaves no level deep in it, and no free electrons or holes.", "A learned potential (PET-OMat) gave DFT its first guesses, and found no other low minimum by pushing the atoms around this pair, leaving aside any in which it goes back. Also relaxed: Gd1–Zr2 (3.51 Å), 0.04 eV higher; Gd1–Zr2 (3.54 Å), 0.05 eV higher; Gd2–Zr2 (3.71 Å), 0.05 eV higher; Gd2–Zr2 (3.58 Å), 0.07 eV higher; Gd2–Zr2 (3.55 Å), 0.10 eV higher; Gd1–Zr2 (3.96 Å), 0.14 eV higher; Gd1–Zr2 (3.63 Å), 0.16 eV higher; Gd2–Zr1 (3.49 Å), 0.36 eV higher; Gd1–Zr1 (3.57 Å), 0.40 eV higher; Gd2–Zr1 (3.96 Å), 0.45 eV higher; Gd1–Zr1 (4.10 Å), 0.48 eV higher.", "The remaining notes are on the crystal's structure and ground state.", "Learned potentials relaxed some other structures of this formula and put them higher, and DFT didn't calculate them, so one may still be lower.", "The magnetic order is undecided, since the lowest states are too close to rank with confidence."]}, "run_times": {"this_property": ["The learned potential PET-OMat, relaxations of a supercell with an antisite pair (114 atoms, 12 defect positions): 95 s on 16 vCPUs (AMD EPYC).", "r²SCAN relaxation in a fixed cell, 13 runs (114 atoms, 6 k-points, spin-polarised): from 2.1 min (4 steps) to 2.8 min (6 steps) on 16 vCPUs (AMD EPYC), summing to 31 min.", "r²SCAN single point, 45 runs (spin-polarised): from 28 s (38 atoms, 18 k-points) to 3.0 min (114 atoms, 12 k-points) on 16 vCPUs, summing to 74 min.", "Together these used 28 vCPU-hours.", "Its runs, timed or not, include those on the perfect crystal."]}}